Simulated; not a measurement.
{"material": "Fm-3m Rb₂PbCl₆(110) on F-43m GaSb(110)", "family": "junctions of semiconductors and insulators", "design": {"substrate": "GaSb", "film": "Rb2PbCl6", "fit": 1}, "method": "One abrupt interface between two stoichiometric slabs in vacuum, at 0 K, with the film strained to the substrate. Each crystal was relaxed beforehand in r²SCAN+rVV10 in VASP. The learned potential PET-MAD ranked its faces and endings, and with D3 chose the arrangement, and but for a ferromagnet set the film's thinning and inner displacements and each slab's far face, which DFT holds as they are. r²SCAN+rVV10 in our DFT code (PAW, 480 eV, dipole correction) relaxed up to 6 Å on each side of the interface, and the same atoms of each slab alone, for up to three pairs of endings. The values are those of the pair with the highest work of separation less what its two cuts cost in the potential. Band edges are those of the unstrained bulk crystals in HSE06, plus any spin–orbit shift from r²SCAN in VASP, lined up by the atoms' potentials in each slab's middle, and followed to the interface along any field there.", "check_against_measurements": {"summary": "The valence offsets were compared with published measurements on 103 pairs, whatever face was measured, and the conduction offsets on 40, many of them derived from measured gaps. They were 0.91 and 0.93 eV off (root mean square). Half of the valence offsets were within 0.38 eV, but 19 missed by over 1 eV, and the worst by 3.9 eV. Sorted afterwards, those with a face that is said to be made neutral by a partly filled plane, or with a warning of a field, did no better than predicting no change, and those with a gap of over 6 eV were about 1.2 eV off. The work and the dipole are unchecked. About a fifth of the library was added after this comparison: most of its magnets, ordered alloys and semimetals, every crystal of over 24 atoms, and those with Pr, Nd or a noble gas.", "properties": {"valence offset": {"bar": "missed, with a mean error in a change of 0.92 eV, against a bar of 0.35 and 1.76 for predicting no change", "least_change_taken_as_resolved": "0.95 eV"}, "conduction offset": {"bar": "missed, with a mean error in a change of 0.70 eV, against a bar of 0.35 and 1.42 for predicting no change", "least_change_taken_as_resolved": "0.95 eV"}}}, "warnings": ["Nothing tests whether the two crystals would react, or whether this interface could be grown. Other faces, endings or oxygen contents can give very different values."], "caution": "Some of these results are doubtful; see the notes after them.", "substrate": {"formula": "GaSb", "space_group": "F-43m", "lattice_lengths_A": [6.11, 6.11, 6.11], "face": "(110)", "cells_in_the_ending": 1, "outer_planes_before_relaxing": "GaSb, GaSb at 2.2 Å", "hse06_gap_eV": 0.61, "spin_orbit_coupling_included": true, "bare_ionisation_energy_eV": 4.57, "bare_electron_affinity_eV": 3.95}, "film": {"formula": "Rb2PbCl6", "space_group": "Fm-3m", "lattice_lengths_A": [10.141, 10.141, 10.141], "face": "(110)", "cells_in_the_ending": 1, "outer_planes_before_relaxing": "Cl₂, Rb₂PbCl₂ at 1.8 Å", "hse06_gap_eV": 2.28, "spin_orbit_coupling_included": true, "bare_ionisation_energy_eV": 8.29, "bare_electron_affinity_eV": 6.01}, "fit": "1 cell of Rb₂PbCl₆(110) on 3 of GaSb(110), with [1-10] along [1-1-2], in 79.2 Å² and 129 atoms; the film is strained by +4.3% and +4.3% in the plane and −2.2% along its normal", "values": {"valence_offset_eV": -2.55, "conduction_offset_eV": -0.88, "work_of_separation_J_per_m2": 0.82, "shortest_distance_across_A": 2.25, "interface_dipole_eV": 1.17, "alignment": "a broken gap (type III), with the lower conduction edge in Rb₂PbCl₆ and the higher valence edge in GaSb"}, "standard_errors": {"valence_offset_eV": 0.2, "conduction_offset_eV": 0.2}, "definitions": {"valence_offset_eV": "The film's valence edge less the substrate's.", "conduction_offset_eV": "The film's conduction edge less the substrate's.", "work_of_separation_J_per_m2": "The energy to part the interface into two relaxed slabs, with the film still strained.", "shortest_distance_across_A": "The shortest distance between an atom of the substrate and one of the film.", "interface_dipole_eV": "How far joining raises the film's levels against the substrate's, from where a common vacuum level puts them.", "standard_errors": "Rough allowances for tied endings, a field in a slab or charge in r²SCAN's bands. They aren't statistical, and leave out the method's own error."}, "search": ["the learned potential PET-MAD, with D3's dispersion, relaxed 32 placings, and has a work of separation of 0.84 J/m² for this one", "GaSb ends, before relaxing and in one cell of its face, in GaSb, GaSb at 2.2 Å", "Rb₂PbCl₆ ends, before relaxing and in one cell of its face, in Cl₂, Rb₂PbCl₂ at 1.8 Å"], "other_endings": [], "bonding": "shortest distance across 2.25 Å (Cl–Ga, the film's atom first); contacts within 1.17 times their covalent radii and 0.7 Å of both atoms' shortest: Cl–Ga 2.5 per nm² at 2.25–2.29 Å, Cl–Sb 1.3 per nm² at 2.45 Å, Rb–Sb 1.3 per nm² at 3.81 Å", "structure": {"cell_A": [[4.32, 6.11, 0.0], [-8.64, 6.11, 0.0], [0.0, 0.0, 61.44]], "symbols": "Ga Sb Ga Sb Ga Sb Ga Sb Ga Sb Ga Sb Ga Sb Ga Sb Ga Sb Ga Sb Ga Sb Ga Sb Ga Sb Ga Sb Ga Sb Ga Sb Ga Sb Ga Sb Ga Sb Ga Sb Ga Sb Ga Sb Ga Sb Ga Sb Ga Sb Ga Sb Ga Sb Ga Sb Ga Sb Ga Sb Ga Sb Ga Sb Ga Sb Cl Cl Rb Rb Pb Cl Cl Cl Cl Cl Cl Rb Rb Pb Cl Cl Cl Cl Cl Cl Rb Rb Pb Cl Cl Cl Cl Cl Cl Rb Rb Pb Cl Cl Cl Cl Cl Cl Rb Rb Pb Cl Cl Cl Cl Cl Cl Rb Rb Pb Cl Cl Cl Cl Cl Cl Rb Rb Pb Cl Cl Cl Cl", "substrate_atoms": 66, "positions_from_the_learned_potential_A": [[-0.01, 6.57, 7.3], [-2.17, 7.85, 6.52], [-2.16, 9.14, 8.85], [-4.32, 4.57, 8.98], [-4.32, 6.12, 11.12], [-2.16, 7.66, 11.09], [-2.16, 9.16, 13.27], [-4.32, 10.69, 13.27], [-4.32, 6.11, 15.43], [-2.16, 7.64, 15.43], [-2.16, 9.16, 17.59], [-4.32, 10.69, 17.59], [-4.32, 6.11, 19.75], [-2.16, 7.64, 19.75], [-2.16, 9.16, 21.91], [-4.32, 10.69, 21.91], [-4.35, 6.11, 24.07], [-2.16, 7.59, 23.99], [-2.17, 9.2, 26.05], [-4.35, 10.67, 26.21], [-4.51, 6.19, 28.28], [-2.17, 7.56, 28.09], [-4.33, 6.57, 7.3], [-6.49, 7.85, 6.52], [-6.48, 9.14, 8.85], [-4.32, 10.68, 8.98], [0.0, 0.01, 11.12], [-6.48, 7.66, 11.09], [-6.48, 9.16, 13.27], [0.0, 4.58, 13.27], [0.0, 0.0, 15.43], [-6.48, 7.64, 15.43], [2.16, 3.05, 17.59], [0.0, 4.58, 17.59], [0.0, 0.0, 19.75], [-6.48, 7.64, 19.75], [-6.48, 9.16, 21.91], [0.0, 4.58, 21.91], [-0.01, 0.01, 24.07], [-6.49, 7.67, 24.12], [-6.51, 9.1, 26.41], [-0.03, 4.59, 26.26], [0.08, 0.42, 27.96], [-6.47, 7.86, 28.76], [-0.01, 0.46, 7.3], [-2.17, 1.74, 6.52], [-2.16, 3.03, 8.85], [0.0, 4.57, 8.98], [0.0, 6.12, 11.12], [-2.16, 1.55, 11.09], [-2.16, 3.05, 13.27], [-4.32, 4.58, 13.27], [0.0, 6.11, 15.43], [2.16, 7.64, 15.43], [-2.16, 3.05, 17.59], [-4.32, 4.58, 17.59], [0.0, 6.11, 19.75], [2.16, 7.64, 19.75], [-2.16, 3.05, 21.91], [-4.32, 4.58, 21.91], [0.03, 6.09, 24.08], [-2.16, 1.56, 24.11], [-2.16, 2.99, 26.37], [-4.32, 4.57, 26.2], [0.23, 6.21, 28.38], [-2.07, 1.72, 28.69], [-3.31, 5.56, 54.92], [-1.1, 8.67, 54.92], [-2.48, 2.73, 53.02], [-6.25, 5.38, 53.01], [-2.2, 7.11, 53.28], [-4.27, 8.59, 53.16], [-0.14, 5.63, 53.16], [-1.16, 8.55, 51.42], [-3.24, 5.66, 51.42], [3.25, 5.66, 51.57], [1.0, 2.45, 51.57], [-4.38, 8.65, 49.71], [-0.03, 5.58, 49.71], [-0.04, 1.0, 49.74], [-2.12, 2.49, 49.7], [-6.6, 5.62, 49.69], [1.02, 2.48, 47.97], [3.22, 5.62, 47.97], [-3.26, 5.62, 48.0], [-1.15, 8.6, 48.0], [-2.23, 2.55, 46.23], [-6.5, 5.57, 46.23], [-2.21, 7.11, 46.23], [-4.29, 8.6, 46.23], [-0.12, 5.62, 46.23], [-1.14, 8.59, 44.46], [-3.26, 5.62, 44.46], [3.22, 5.62, 44.49], [1.01, 2.49, 44.49], [-4.39, 8.66, 42.73], [-0.02, 5.57, 42.73], [-0.05, 1.0, 42.72], [-2.13, 2.49, 42.72], [-6.6, 5.62, 42.73], [1.02, 2.48, 40.95], [3.22, 5.62, 40.96], [-3.26, 5.62, 40.99], [-1.15, 8.6, 40.98], [-2.23, 2.55, 39.22], [-6.5, 5.57, 39.22], [-2.21, 7.11, 39.22], [-4.29, 8.6, 39.22], [-0.12, 5.62, 39.22], [-1.14, 8.59, 37.45], [-3.26, 5.62, 37.45], [3.22, 5.62, 37.48], [1.01, 2.49, 37.48], [-4.45, 8.69, 35.85], [0.04, 5.65, 35.86], [-0.06, 1.01, 35.72], [-2.16, 2.45, 35.76], [-6.59, 5.62, 35.78], [1.0, 2.52, 33.89], [3.27, 5.69, 33.81], [-2.6, 5.4, 33.78], [-0.7, 8.61, 33.42], [-1.96, 2.6, 32.41], [-6.18, 5.51, 32.63], [-2.17, 7.1, 31.85], [-4.4, 8.31, 32.52], [0.07, 4.9, 30.19], [-2.7, 9.42, 29.58], [-4.03, 4.93, 30.11]], "relaxed_positions_A": [[-0.01, 6.57, 7.3], [-2.17, 7.85, 6.52], [-2.16, 9.14, 8.85], [-4.32, 4.57, 8.98], [-4.32, 6.12, 11.12], [-2.16, 7.66, 11.09], [-2.16, 9.16, 13.27], [-4.32, 10.69, 13.27], [-4.32, 6.11, 15.43], [-2.16, 7.64, 15.43], [-2.16, 9.16, 17.59], [-4.32, 10.69, 17.59], [-4.32, 6.11, 19.75], [-2.16, 7.64, 19.75], [-2.16, 9.16, 21.91], [-4.32, 10.69, 21.91], [-4.34, 6.11, 24.07], [-2.15, 7.59, 23.99], [-2.16, 9.2, 26.04], [-4.35, 10.66, 26.21], [-4.48, 6.19, 28.29], [-2.17, 7.55, 28.07], [-4.33, 6.57, 7.3], [-6.49, 7.85, 6.52], [-6.48, 9.14, 8.85], [-4.32, 10.68, 8.98], [0.0, 0.01, 11.12], [-6.48, 7.66, 11.09], [-6.48, 9.16, 13.27], [0.0, 4.58, 13.27], [0.0, 0.0, 15.43], [-6.48, 7.64, 15.43], [2.16, 3.05, 17.59], [0.0, 4.58, 17.59], [0.0, 0.0, 19.75], [-6.48, 7.64, 19.75], [-6.48, 9.16, 21.91], [0.0, 4.58, 21.91], [-0.01, 0.01, 24.07], [-6.49, 7.67, 24.12], [-6.52, 9.1, 26.4], [-0.02, 4.6, 26.27], [0.07, 0.4, 27.95], [-6.47, 7.84, 28.76], [-0.01, 0.46, 7.3], [-2.17, 1.74, 6.52], [-2.16, 3.03, 8.85], [0.0, 4.57, 8.98], [0.0, 6.12, 11.12], [-2.16, 1.55, 11.09], [-2.16, 3.05, 13.27], [-4.32, 4.58, 13.27], [0.0, 6.11, 15.43], [2.16, 7.64, 15.43], [-2.16, 3.05, 17.59], [-4.32, 4.58, 17.59], [0.0, 6.11, 19.75], [2.16, 7.64, 19.75], [-2.16, 3.05, 21.91], [-4.32, 4.58, 21.91], [0.04, 6.09, 24.08], [-2.16, 1.56, 24.1], [-2.15, 3.0, 26.35], [-4.31, 4.56, 26.21], [0.21, 6.21, 28.38], [-2.08, 1.73, 28.67], [-3.31, 5.56, 54.89], [-1.09, 8.67, 54.89], [-2.47, 2.74, 52.99], [-6.24, 5.39, 52.98], [-2.2, 7.11, 53.25], [-4.27, 8.6, 53.13], [-0.13, 5.63, 53.13], [-1.16, 8.56, 51.39], [-3.23, 5.66, 51.39], [3.25, 5.67, 51.54], [1.0, 2.45, 51.54], [-4.37, 8.65, 49.68], [-0.03, 5.58, 49.68], [-0.04, 1.0, 49.71], [-2.12, 2.5, 49.67], [-6.6, 5.62, 49.66], [1.02, 2.48, 47.94], [3.22, 5.63, 47.94], [-3.25, 5.63, 47.97], [-1.14, 8.6, 47.97], [-2.23, 2.56, 46.2], [-6.49, 5.57, 46.2], [-2.2, 7.11, 46.2], [-4.29, 8.61, 46.2], [-0.11, 5.63, 46.2], [-1.14, 8.59, 44.43], [-3.26, 5.63, 44.43], [3.23, 5.63, 44.46], [1.02, 2.49, 44.46], [-4.39, 8.67, 42.7], [-0.01, 5.57, 42.7], [-0.04, 1.0, 42.69], [-2.13, 2.5, 42.69], [-6.59, 5.63, 42.7], [1.02, 2.48, 40.92], [3.22, 5.63, 40.93], [-3.25, 5.63, 40.96], [-1.14, 8.6, 40.95], [-2.23, 2.56, 39.19], [-6.49, 5.57, 39.19], [-2.2, 7.11, 39.19], [-4.29, 8.61, 39.19], [-0.11, 5.63, 39.19], [-1.14, 8.59, 37.42], [-3.26, 5.63, 37.42], [3.23, 5.63, 37.45], [1.02, 2.49, 37.45], [-4.42, 8.68, 35.79], [0.03, 5.65, 35.8], [-0.05, 1.02, 35.69], [-2.15, 2.45, 35.75], [-6.59, 5.63, 35.77], [1.0, 2.52, 33.89], [3.28, 5.68, 33.81], [-2.64, 5.42, 33.79], [-0.72, 8.59, 33.46], [-1.98, 2.64, 32.37], [-6.19, 5.48, 32.59], [-2.19, 7.1, 31.83], [-4.41, 8.31, 32.52], [0.04, 4.95, 30.24], [-2.67, 9.41, 29.59], [-3.99, 4.96, 30.16]], "largest_force_eV_per_A": 0.033}, "notes_on_the_results": {"known_limit": "An outer plane is only partly filled on Rb₂PbCl₆(110) (which keeps Cl₂ of a plane of Cl₄). Such a face's bare levels may be far from a real surface's, and so may the line-up where the crystals hardly bond. The comparison with measurements didn't count these among its partly filled polar planes. The crystals have begun to react or mix, which the values include, where atoms have lost at least half of their shortest bonds to their own crystal and are bonded to the other: 1 Cl of Rb₂PbCl₆ (from Pb to Ga). Our DFT code often warns that a k-mesh, which is shifted off Γ, lacks the crystal's symmetry. For 107 bulk crystals with that warning, the HSE06 gaps were within 0.1 eV of VASP's. Its effect on the slabs is untested.", "warnings": ["In r²SCAN's narrower gaps the two crystals' bands overlap, so charge that passes between them may make the offsets too small.", "The interface has rearranged, moving an atom of Cl in Rb₂PbCl₆ by 2.1 Å. The work includes that, and another search could end elsewhere."]}, "run_times": ["structure search with the learned potential PET-MAD and D3 (129 atoms): 277 s on 16 vCPUs (AMD EPYC).", "r²SCAN+rVV10 potentials and edges of a bulk crystal in our DFT code, 2 runs (2 to 9 atoms): 4 to 5 s each on 16 vCPUs (AMD EPYC).", "HSE06 band edges of a bulk crystal in our DFT code, 2 runs (2 to 9 atoms): 6 to 8 s each on 16 vCPUs (AMD EPYC).", "r²SCAN+rVV10 relaxation of a slab in our DFT code, 3 runs (63 to 129 atoms): 37 to 169 s each on 16 vCPUs (AMD EPYC, Intel Xeon).", "r²SCAN+rVV10 single point of a slab in our DFT code, 3 runs (63 to 129 atoms): 45 to 158 s each on 16 vCPUs (AMD EPYC)."]}